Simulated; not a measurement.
{"series": "Local modes of C_i in α-quartz SiO₂, by charge", "what_changes": "the charge", "about": "These values are gathered from the members' own records, and the series may have further members that aren't given here. A pair of members is compared in the methods that have both. The methods disagree on it if two put it in opposite orders, each by more than any stated margin, and it's otherwise too close to tell if one is within that margin. Signs are counted likewise. A percentage is null where the mean size is within the margin. Agreement between methods doesn't show that they're right.", "quantities": [{"quantity": "the harmonic wavenumber of the highest local vibrational mode of the defect's light atoms and their neighbours, in cm⁻¹", "methods_and_checks": ["Plane-wave PAW DFT in VASP, by finite displacements, in cells of 64 to 224 sites. Each method relaxes the defect itself, on one fixed lattice. A mode counts as local only outside the host's phonon bands, so a defect with none may still vibrate faster than one whose mode lies in a gap between them. Another method's value is for the mode that is highest in r²SCAN, though it may not be that method's own highest. It's r²SCAN's value times their ratio, which may be from a smaller cell or fewer k-points. A small v is a vacancy. For modes of heavier atoms, r²SCAN passed a check against 45 measured lines in semiconductors, with none in an oxide. It found no mode for one. Its harmonic values of the rest were 2.0% off on average and 9% at worst, and its changes between defects in one host were 8% off, with the right sign in 269 of the 270 that were over 3%. HSE06 was about 2% off, and PBEsol and RPBE 3 to 4% too low."], "members": [{"member": "-2", "note": "In r²SCAN no such mode was found."}, {"member": "-1", "note": "In r²SCAN it lies 6% above the host's phonon bands. The light atom with the largest share is C (50%), which is nearest to O at 1.34 Å and Si at 1.81 Å.", "r²SCAN": 1300.0, "HSE06": 1362.0, "PBEsol": 1315.0, "RPBE": 1284.0}, {"member": "0", "note": "In r²SCAN it lies 35% above the host's phonon bands. The light atom with the largest share is C (56%), which is nearest to O at 1.23 Å and Si at 1.87 Å.", "r²SCAN": 1652.0, "HSE06": 1727.0, "PBEsol": 1640.0, "RPBE": 1622.0}], "agreement": {"margin": 10.0, "all methods": {"on_each_member's_sign": {"agree": 2, "disagree": 0}, "on_each_pair's_order": {"agree": 1, "disagree": 0}}, "HSE06 against r²SCAN": {"on_each_member's_sign": {"agree": 2, "disagree": 0}, "on_each_pair's_order": {"agree": 1, "disagree": 0}, "mean_difference": 68.5, "mean_absolute_difference_as_percent_of_the_mean_size": 4.6, "mean_absolute_difference_in_changes_between_members_as_percent_of_their_mean_size": 3.7}, "PBEsol against r²SCAN": {"on_each_member's_sign": {"agree": 2, "disagree": 0}, "on_each_pair's_order": {"agree": 1, "disagree": 0}, "mean_difference": 1.5, "mean_absolute_difference_as_percent_of_the_mean_size": 0.9, "mean_absolute_difference_in_changes_between_members_as_percent_of_their_mean_size": 7.7}, "RPBE against r²SCAN": {"on_each_member's_sign": {"agree": 2, "disagree": 0}, "on_each_pair's_order": {"agree": 1, "disagree": 0}, "mean_difference": -23.0, "mean_absolute_difference_as_percent_of_the_mean_size": 1.6, "mean_absolute_difference_in_changes_between_members_as_percent_of_their_mean_size": 4.0}}}]}